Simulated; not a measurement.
{"step": "CH3* → CH2* + H*", "face": "CoSi₂(110)", "method": "r²SCAN+rVV10 single points in two plane-wave PAW programs, our DFT code and VASP 6.6.1 (at 600 eV, mostly on its GW or hard potentials, with real-space projectors and from a rough start in RPBE), on a saddle and the minima on its two sides, as rev-vdW-DF2 made them from a learned potential's path. They share the slab of 90 atoms, the k-mesh and the smearing. Both values are without spin, so that they can be compared. rev-vdW-DF2 found no moment at the saddle, though r²SCAN may have a lower, magnetic state. The minima needn't be the lowest states of the reactants and products, and a star marks what is adsorbed. This tests the programs, and says nothing of the functional's own error.", "bonded": {"before": "C to 1 Co and 1 Si; H to 1 Co", "top": "C to 1 Co and 1 Si; H to 1 Co", "after": "C to 1 Co and 1 Si; H to 1 Co and 1 Si"}, "top_above_the_minimum_before_it_eV": {"our DFT code": 0.61, "VASP": 0.608, "difference": "0.002 eV, 0.3% of their mean size"}, "top_above_the_minimum_after_it_eV": {"our DFT code": 0.329, "VASP": 0.329, "difference": "0.000 eV, 0.0% of their mean size"}, "run_times": ["r²SCAN+rVV10 single point on a slab in our DFT code, with a search for lower electronic states, 3 runs (94 atoms): 184 to 391 s each on 16 vCPUs (AMD EPYC, Intel Xeon)."]}